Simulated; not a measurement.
{"formula": "FrCuBr3", "space_group": "I4/mmm", "property": "band gap", "method": {"name": "HSE06, without phonons or spin–orbit coupling, but for the values that name the coupling", "program": "dft", "known_error": "In our tests on 80 compounds of Cu or Ag, HSE06 missed the measured gap by 0.35 eV on average, and was usually too narrow."}, "notes": ["HSE06's band edges were sought on its k-mesh, at points where the ground state's bands lie at or near their edges, and where its own levels pointed to a narrower gap. So a place that symmetry doesn't fix is usually taken from those bands, and is only rough.", "The change that spin–orbit coupling makes to the gap is from HSE06 made self-consistent with it.", "Coordinates of k are in the reciprocal axes of the conventional cell.", "The remaining notes are on the crystal's structure and ground state.", "Nearly all the compounds of Fr from which the hull is built are copies of like elements' compounds, so a missing competing phase is likelier than usual."], "structure": {"cell": {"a": 7.413, "c": 11.066}, "sites": [["Fr", "4d", 0, 0.5, 0.25], ["Cu", "2a", 0, 0, 0], ["Cu", "2b", 0, 0, 0.5], ["Br", "4e", 0, 0, 0.2089], ["Br", "8h", 0.2722, 0.2722, 0]], "relaxed_in": "r²SCAN+rVV10", "starting_structure": "a guess, made by putting other elements into another crystal's structure, with its cell estimated from like compounds, by learned potentials and a fit to DFT's volumes"}, "values": {"band_gap_eV": 0.45, "gap_type": "indirect", "valence_top_at": "near k = (0.35, 0, 0)", "conduction_bottom_at": "near k = (0.49, 0, 0)", "least_direct_gap_eV": 0.49, "least_direct_gap_at": "near k = (0.44, 0, 0)", "band_gap_with_spin_orbit_eV": 0.46, "least_direct_gap_with_spin_orbit_eV": 0.5}, "ground_state": {"method": "r²SCAN+rVV10", "program": "dft", "energy_above_hull_meV_per_atom": 0, "band_gap_eV": 0.17, "band_gap_with_spin_orbit_eV": 0.17, "magnetic_order": "none"}, "notes_on_the_results": {"notes": ["At their nearest, the two edges' k-points lie 0.12 Å⁻¹ apart.", "The coupling changes the ground state's gap by at most a third, and on average narrows its direct gaps by under a third of the least one, so the bands are taken not to be inverted by it."]}, "run_times": {"this_property": ["HSE06 single point with band energies, 3 runs (10 atoms, 75 k-points): from 18 s (bands at 5 k-points) to 37 s (bands at 11 k-points) on 32 vCPUs, summing to 86 s.", "HSE06 single point with band energies, 3 runs (10 atoms, 3×3×3 k-mesh): from 21 s (bands at 7 k-points) to 24 s (bands at 6 k-points) on 16 vCPUs (Intel Xeon), summing to 67 s.", "HSE06 single point, 2 runs (10 atoms): 16 s (75 k-points) and 17 s (3×3×3 k-mesh) on 16 vCPUs (Intel Xeon).", "HSE06+SOC single point with band energies, 3 runs (10 atoms, 75 k-points): from 42 min (bands at 3 k-points) to 3.7 h (bands at 11 k-points) on 32 vCPUs, summing to 8.1 h.", "Together these used 260 vCPU-hours."]}}